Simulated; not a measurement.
{"series": "Reactions at a model of a silanone, which is an Si=O (silica, as Si(O)(OSiH3)2), at its Si–O: addition across Si=O", "what_changes": "the molecule", "about": "These values are gathered from the members' own records, and the series may have further members that aren't given here. A pair of members is compared in the methods that have both. The methods disagree on it if two put it in opposite orders, each by more than any stated margin, and it's otherwise too close to tell if one is within that margin. Signs are counted likewise. A percentage is null where the mean size is within the margin. Agreement between methods doesn't show that they're right.", "quantities": [{"quantity": "the reaction's enthalpy at 298 K, in kJ/mol", "methods_and_checks": ["Single points in def2-TZVPD in PySCF, on ωB97X-D3(BJ) structures (or in a few cases ωB97X-V's) that the learned potential OrbMol-v2 proposed, with harmonic thermal terms. Each is one reaction of free molecules in the gas, which was listed by rule, and the pair may react faster in another way. Against measurements on small molecules, ωB97M-V missed three of our five marks. Its reaction enthalpies are off by 7 kJ/mol on average (8%) in 27 cases with no transition metal, which passed, and by 20 (24%) in 14 with one, which missed. Its 16 rates of abstraction are off threefold on average, which passed. Its 12 other rates are off twentyfold, and their changes between like cases by 106%, which missed. The worst are its only two of transition metals: Ti(NMe2)4 with NH3 is ten million times too slow, for no known reason, and Fe(CO)4 with H2, which changes spin, 20,000 times too fast. Its 20 activation energies are off by 7 kJ/mol (42%), which missed. In that order CCSD(T), which lacks that Ti case, is off by 6%, 16%, elevenfold, eightfold and 21%. Four more cases have no calculated rate. Nearly all the rates are of silanes and germanes, and none is of Mo, W, Ru, Rh or Ir, nor of an exchange between centres, a silylation, an addition to an oxo or a transfer of O. The second reactant is a small molecule that stands for one site of a surface, and its other groups only cap the bonds that would go on into the solid. It's free in the gas, so it lacks the solid's stiffness, crowding and neighbouring sites, and a cap that bends round and binds can set a value or a trend. Each molecule is taken as a monomer, though some dimerise, as many of Al's do. No site's model was checked against a measurement on a surface. So a small difference between two sites may be chance."], "members": [{"member": "Al(CH3)3 + Si(O)(OSiH3)2 → Al(OSi(CH3)(OSiH3)2)(CH3)2", "note": "In the product the new group has bent back and binds the metal again (Al–H 2.09 Å, order 0.17), which lowers its enthalpy and entropy. A surface may not allow that, unless it's by a neighbouring group of the site itself.", "ωB97M-V": -370.2, "PW6B95-D3(BJ)": -371.2, "PBE0-D3(BJ)": -373.8, "r²SCAN-D4": -371.4}, {"member": "Al(CH3CH(CH3)O)(CH3)2 + Si(O)(OSiH3)2 → Al(OSi(CH3)(OSiH3)2)(CH3CH(CH3)O)(CH3)", "note": "In the product the new group has bent back and binds the metal again (Al–H 2.09 Å, order 0.18), which lowers its enthalpy and entropy. A surface may not allow that, unless it's by a neighbouring group of the site itself.", "ωB97M-V": -371.9, "PW6B95-D3(BJ)": -375.2, "PBE0-D3(BJ)": -373.2, "r²SCAN-D4": -370.8}, {"member": "Al(CH3CH(CH3)O)(CH3)2 + Si(O)(OSiH3)2 → Al(OSi(OSiH3)2(OCH(CH3)2))(CH3)2", "note": "In the product the new group has bent back and binds the metal again (Al–O 1.99 Å, order 0.40), which lowers its enthalpy and entropy. A surface may not allow that, unless it's by a neighbouring group of the site itself. Its own record has other doubts.", "ωB97M-V": -361.4, "PW6B95-D3(BJ)": -363.3, "PBE0-D3(BJ)": -363.5, "r²SCAN-D4": -358.7}, {"member": "C6H5NH2 + Si(O)(OSiH3)2 → Si(OH)(OSiH3)2(NHC6H5)", "note": "Its own record has doubts.", "ωB97M-V": -263.2, "PW6B95-D3(BJ)": -261.1, "PBE0-D3(BJ)": -266.0, "r²SCAN-D4": -258.4}, {"member": "CH3C(O)OH + Si(O)(OSiH3)2 → Si(OH)(OSiH3)2(OC(O)(CH3))", "ωB97M-V": -301.4, "PW6B95-D3(BJ)": -296.6, "PBE0-D3(BJ)": -298.4, "r²SCAN-D4": -298.6}, {"member": "CH3CH2OH + Si(O)(OSiH3)2 → Si(OH)(OSiH3)2(OCH2CH3)", "ωB97M-V": -305.1, "PW6B95-D3(BJ)": -300.2, "PBE0-D3(BJ)": -304.3, "r²SCAN-D4": -302.7}, {"member": "CH3CH2SH + Si(O)(OSiH3)2 → Si(OH)(OSiH3)2(SCH2CH3)", "ωB97M-V": -245.2, "PW6B95-D3(BJ)": -244.8, "PBE0-D3(BJ)": -255.0, "r²SCAN-D4": -244.8}, {"member": "H2O + Si(O)(OSiH3)2 → Si(OH)2(OSiH3)2", "ωB97M-V": -298.3, "PW6B95-D3(BJ)": -293.6, "PBE0-D3(BJ)": -298.0, "r²SCAN-D4": -297.2}, {"member": "HCl + Si(O)(OSiH3)2 → SiCl(OH)(OSiH3)2", "ωB97M-V": -284.2, "PW6B95-D3(BJ)": -281.2, "PBE0-D3(BJ)": -289.5, "r²SCAN-D4": -283.4}, {"member": "HF + Si(O)(OSiH3)2 → SiF(OH)(OSiH3)2", "ωB97M-V": -338.8, "PW6B95-D3(BJ)": -335.5, "PBE0-D3(BJ)": -337.3, "r²SCAN-D4": -340.1}, {"member": "HN(CH3)2 + Si(O)(OSiH3)2 → Si(OH)(OSiH3)2(N(CH3)2)", "ωB97M-V": -259.4, "PW6B95-D3(BJ)": -253.4, "PBE0-D3(BJ)": -261.5, "r²SCAN-D4": -254.8}, {"member": "Hf(CH3)2Cp2 + Si(O)(OSiH3)2 → Hf(OSi(CH3)(OSiH3)2)(CH3)Cp2 (Cp is cyclopentadienyl, C5H5)", "ωB97M-V": -396.8, "PW6B95-D3(BJ)": -399.4, "PBE0-D3(BJ)": -399.2, "r²SCAN-D4": -392.2}, {"member": "Hf(CH3)2Cp2 + Si(O)(OSiH3)2 → Hf(OSi(OSiH3)2(cyclo[CHCHCHCHCH]))(CH3)2Cp (Cp is cyclopentadienyl, C5H5)", "note": "Its own record has doubts.", "ωB97M-V": -234.9, "PW6B95-D3(BJ)": -226.0, "PBE0-D3(BJ)": -241.4, "r²SCAN-D4": -235.9}, {"member": "Hf(CH3O)(MeCp)2(CH3) + Si(O)(OSiH3)2 → Hf(OSi(CH3)(OSiH3)2)(CH3O)(MeCp)2 (MeCp is methylcyclopentadienyl, C6H7)", "ωB97M-V": -394.1, "PW6B95-D3(BJ)": -394.6, "PBE0-D3(BJ)": -394.6, "r²SCAN-D4": -388.1}, {"member": "Hf(CH3O)(MeCp)2(CH3) + Si(O)(OSiH3)2 → Hf(OSi(OCH3)(OSiH3)2)(MeCp)2(CH3) (MeCp is methylcyclopentadienyl, C6H7)", "ωB97M-V": -349.8, "PW6B95-D3(BJ)": -345.7, "PBE0-D3(BJ)": -348.9, "r²SCAN-D4": -341.2}, {"member": "Hf(CH3O)(MeCp)2(CH3) + Si(O)(OSiH3)2 → Hf(OSi(OSiH3)2(cyclo[C(CH3)CHCHCHCH]))(CH3O)(MeCp)(CH3) (MeCp is methylcyclopentadienyl, C6H7)", "ωB97M-V": -240.9, "PW6B95-D3(BJ)": -229.2, "PBE0-D3(BJ)": -246.4, "r²SCAN-D4": -240.9}, {"member": "Hf(CH3O)3Cp + Si(O)(OSiH3)2 → Hf(OSi(OCH3)(OSiH3)2)(CH3O)2Cp (Cp is cyclopentadienyl, C5H5)", "ωB97M-V": -341.7, "PW6B95-D3(BJ)": -340.1, "PBE0-D3(BJ)": -339.2, "r²SCAN-D4": -334.1}, {"member": "Hf(CH3O)3Cp + Si(O)(OSiH3)2 → Hf(OSi(OSiH3)2(cyclo[CHCHCHCHCH]))(CH3O)3 (Cp is cyclopentadienyl, C5H5)", "ωB97M-V": -248.5, "PW6B95-D3(BJ)": -243.8, "PBE0-D3(BJ)": -251.1, "r²SCAN-D4": -245.9}, {"member": "Hf(MeCp)2(CH3)2 + Si(O)(OSiH3)2 → Hf(OSi(CH3)(OSiH3)2)(MeCp)2(CH3) (MeCp is methylcyclopentadienyl, C6H7)", "ωB97M-V": -401.2, "PW6B95-D3(BJ)": -403.3, "PBE0-D3(BJ)": -404.7, "r²SCAN-D4": -396.8}, {"member": "Hf(MeCp)2(CH3)2 + Si(O)(OSiH3)2 → Hf(OSi(OSiH3)2(cyclo[C(CH3)CHCHCHCH]))(MeCp)(CH3)2 (MeCp is methylcyclopentadienyl, C6H7)", "note": "Its own record has doubts.", "ωB97M-V": -222.5, "PW6B95-D3(BJ)": -212.1, "PBE0-D3(BJ)": -228.4, "r²SCAN-D4": -223.2}, {"member": "HfCl4 + Si(O)(OSiH3)2 → Hf(OSiCl(OSiH3)2)Cl3", "ωB97M-V": -295.7, "PW6B95-D3(BJ)": -296.1, "PBE0-D3(BJ)": -295.5, "r²SCAN-D4": -287.2}, {"member": "HfCp2Cl2 + Si(O)(OSiH3)2 → Hf(OSi(OSiH3)2(cyclo[CHCHCHCHCH]))CpCl2 (Cp is cyclopentadienyl, C5H5)", "ωB97M-V": -243.2, "PW6B95-D3(BJ)": -232.7, "PBE0-D3(BJ)": -248.8, "r²SCAN-D4": -245.8}, {"member": "HfCp2Cl2 + Si(O)(OSiH3)2 → Hf(OSiCl(OSiH3)2)Cp2Cl (Cp is cyclopentadienyl, C5H5)", "ωB97M-V": -292.3, "PW6B95-D3(BJ)": -288.0, "PBE0-D3(BJ)": -291.3, "r²SCAN-D4": -285.5}, {"member": "HfCpCl3 + Si(O)(OSiH3)2 → Hf(OSi(OSiH3)2(cyclo[CHCHCHCHCH]))Cl3 (Cp is cyclopentadienyl, C5H5)", "note": "In the product the new group has bent back and binds the metal again (Hf–C 3.05 Å, order 0.17), which lowers its enthalpy and entropy. A surface may not allow that, unless it's by a neighbouring group of the site itself.", "ωB97M-V": -224.9, "PW6B95-D3(BJ)": -219.5, "PBE0-D3(BJ)": -228.3, "r²SCAN-D4": -226.2}, {"member": "HfCpCl3 + Si(O)(OSiH3)2 → Hf(OSiCl(OSiH3)2)CpCl2 (Cp is cyclopentadienyl, C5H5)", "ωB97M-V": -295.5, "PW6B95-D3(BJ)": -292.4, "PBE0-D3(BJ)": -294.9, "r²SCAN-D4": -288.8}, {"member": "HfI4 + Si(O)(OSiH3)2 → Hf(OSiI(OSiH3)2)I3", "ωB97M-V": -297.4, "PW6B95-D3(BJ)": -291.8, "PBE0-D3(BJ)": -296.5, "r²SCAN-D4": -287.0}, {"member": "MoCl5 + Si(O)(OSiH3)2 → Mo(OSiCl(OSiH3)2)Cl4", "ωB97M-V": -329.4, "PW6B95-D3(BJ)": -321.8, "PBE0-D3(BJ)": -323.6, "r²SCAN-D4": -311.8}, {"member": "MoH2Cp2 + Si(O)(OSiH3)2 → MoH(OSiH(OSiH3)2)Cp2 (Cp is cyclopentadienyl, C5H5)", "note": "Its own record has doubts.", "ωB97M-V": -201.6, "PW6B95-D3(BJ)": -207.9, "PBE0-D3(BJ)": -201.4, "r²SCAN-D4": -201.3}, {"member": "MoO2Br2 + Si(O)(OSiH3)2 → MoO2(OSiBr(OSiH3)2)Br", "ωB97M-V": -271.7, "PW6B95-D3(BJ)": -267.9, "PBE0-D3(BJ)": -273.0, "r²SCAN-D4": -265.5}, {"member": "MoOCl4 + Si(O)(OSiH3)2 → MoO(OSiCl(OSiH3)2)Cl3", "note": "In the product the new group has bent back and binds the metal again (Mo–Cl 3.18 Å, order 0.17), which lowers its enthalpy and entropy. A surface may not allow that, unless it's by a neighbouring group of the site itself.", "ωB97M-V": -311.6, "PW6B95-D3(BJ)": -306.7, "PBE0-D3(BJ)": -307.7, "r²SCAN-D4": -299.7}, {"member": "MoOF4 + Si(O)(OSiH3)2 → MoO(OSiF(OSiH3)2)F3", "note": "In the product the new group has bent back and binds the metal again (Mo–H 2.51 Å, order 0.13), which lowers its enthalpy and entropy. A surface may not allow that, unless it's by a neighbouring group of the site itself.", "ωB97M-V": -342.1, "PW6B95-D3(BJ)": -348.9, "PBE0-D3(BJ)": -342.4, "r²SCAN-D4": -338.5}, {"member": "NH3 + Si(O)(OSiH3)2 → Si(OH)(NH2)(OSiH3)2", "ωB97M-V": -256.4, "PW6B95-D3(BJ)": -250.8, "PBE0-D3(BJ)": -258.4, "r²SCAN-D4": -252.6}, {"member": "Ru(C2H5)Cp(CO)2 + Si(O)(OSiH3)2 → Ru(OSi(OSiH3)2(CH2CH3))Cp(CO)2 (Cp is cyclopentadienyl, C5H5)", "note": "Its own record has doubts.", "ωB97M-V": -217.4, "PW6B95-D3(BJ)": -212.8, "PBE0-D3(BJ)": -211.4, "r²SCAN-D4": -205.9}, {"member": "Si(CH3)2(N(CH3)2)2 + Si(O)(OSiH3)2 → Si(CH3)2(N(CH3)2)(OSi(OSiH3)2(N(CH3)2))", "ωB97M-V": -341.0, "PW6B95-D3(BJ)": -339.4, "PBE0-D3(BJ)": -339.4, "r²SCAN-D4": -335.6}, {"member": "Si(CH3)3(N(CH3)2) + Si(O)(OSiH3)2 → Si(CH3)3(OSi(OSiH3)2(N(CH3)2))", "ωB97M-V": -334.4, "PW6B95-D3(BJ)": -333.3, "PBE0-D3(BJ)": -335.8, "r²SCAN-D4": -331.7}, {"member": "Si(CH3)3(NHSi(CH3)3) + Si(O)(OSiH3)2 → Si(CH3)3(NHSi(OSiH3)2(OSi(CH3)3))", "ωB97M-V": -338.8, "PW6B95-D3(BJ)": -337.6, "PBE0-D3(BJ)": -341.6, "r²SCAN-D4": -336.4}, {"member": "Si(CH3)3(OCH3) + Si(O)(OSiH3)2 → Si(CH3)3(OSi(OCH3)(OSiH3)2)", "ωB97M-V": -327.8, "PW6B95-D3(BJ)": -324.9, "PBE0-D3(BJ)": -329.1, "r²SCAN-D4": -325.3}, {"member": "Si(OCH3)3(CH2CH2CH3) + Si(O)(OSiH3)2 → Si(OCH3)(OSiH3)2(OSi(OCH3)2(CH2CH2CH3))", "ωB97M-V": -339.1, "PW6B95-D3(BJ)": -336.4, "PBE0-D3(BJ)": -338.4, "r²SCAN-D4": -335.2}, {"member": "SiCl(CH3)3 + Si(O)(OSiH3)2 → Si(CH3)3(OSiCl(OSiH3)2)", "ωB97M-V": -305.7, "PW6B95-D3(BJ)": -303.6, "PBE0-D3(BJ)": -306.0, "r²SCAN-D4": -302.8}, {"member": "SiCl3(CH2CH2CH3) + Si(O)(OSiH3)2 → SiCl(OSiH3)2(OSiCl2(CH2CH2CH3))", "ωB97M-V": -323.8, "PW6B95-D3(BJ)": -323.0, "PBE0-D3(BJ)": -323.9, "r²SCAN-D4": -318.8}, {"member": "WCl5 + Si(O)(OSiH3)2 → W(OSiCl(OSiH3)2)Cl4", "note": "Its own record has doubts.", "ωB97M-V": -332.4, "PW6B95-D3(BJ)": -326.6, "PBE0-D3(BJ)": -327.3, "r²SCAN-D4": -316.9}, {"member": "WF6 + Si(O)(OSiH3)2 → W(OSiF(OSiH3)2)F5", "ωB97M-V": -344.3, "PW6B95-D3(BJ)": -349.9, "PBE0-D3(BJ)": -346.3, "r²SCAN-D4": -339.9}], "agreement": {"margin": 4.0, "all methods": {"on_each_member's_sign": {"agree": 42, "disagree": 0}, "on_each_pair's_order": {"agree": 791, "disagree": 4, "too_close_to_tell": 66}}, "PW6B95-D3(BJ) against ωB97M-V": {"on_each_member's_sign": {"agree": 42, "disagree": 0}, "on_each_pair's_order": {"agree": 806, "disagree": 1, "too_close_to_tell": 54}, "mean_difference": 2.71, "mean_absolute_difference_as_percent_of_the_mean_size": 1.4, "mean_absolute_difference_in_changes_between_members_as_percent_of_their_mean_size": 8.0}, "PBE0-D3(BJ) against ωB97M-V": {"on_each_member's_sign": {"agree": 42, "disagree": 0}, "on_each_pair's_order": {"agree": 804, "disagree": 0, "too_close_to_tell": 57}, "mean_difference": -0.938, "mean_absolute_difference_as_percent_of_the_mean_size": 0.9, "mean_absolute_difference_in_changes_between_members_as_percent_of_their_mean_size": 6.2}, "r²SCAN-D4 against ωB97M-V": {"on_each_member's_sign": {"agree": 42, "disagree": 0}, "on_each_pair's_order": {"agree": 798, "disagree": 2, "too_close_to_tell": 61}, "mean_difference": 4.25, "mean_absolute_difference_as_percent_of_the_mean_size": 1.5, "mean_absolute_difference_in_changes_between_members_as_percent_of_their_mean_size": 8.1}}}, {"quantity": "the enthalpy of the fastest path's highest saddle over the free reactants at 298 K, in kJ/mol", "methods_and_checks": ["Single points in def2-TZVPD in PySCF, on ωB97X-D3(BJ) structures (or in a few cases ωB97X-V's) that the learned potential OrbMol-v2 proposed, with harmonic thermal terms. Each is one reaction of free molecules in the gas, which was listed by rule, and the pair may react faster in another way. Against measurements on small molecules, ωB97M-V missed three of our five marks. Its reaction enthalpies are off by 7 kJ/mol on average (8%) in 27 cases with no transition metal, which passed, and by 20 (24%) in 14 with one, which missed. Its 16 rates of abstraction are off threefold on average, which passed. Its 12 other rates are off twentyfold, and their changes between like cases by 106%, which missed. The worst are its only two of transition metals: Ti(NMe2)4 with NH3 is ten million times too slow, for no known reason, and Fe(CO)4 with H2, which changes spin, 20,000 times too fast. Its 20 activation energies are off by 7 kJ/mol (42%), which missed. In that order CCSD(T), which lacks that Ti case, is off by 6%, 16%, elevenfold, eightfold and 21%. Four more cases have no calculated rate. Nearly all the rates are of silanes and germanes, and none is of Mo, W, Ru, Rh or Ir, nor of an exchange between centres, a silylation, an addition to an oxo or a transfer of O. The second reactant is a small molecule that stands for one site of a surface, and its other groups only cap the bonds that would go on into the solid. It's free in the gas, so it lacks the solid's stiffness, crowding and neighbouring sites, and a cap that bends round and binds can set a value or a trend. Each molecule is taken as a monomer, though some dimerise, as many of Al's do. No site's model was checked against a measurement on a surface. So a small difference between two sites may be chance."], "members": [{"member": "Al(CH3)3 + Si(O)(OSiH3)2 → Al(OSi(CH3)(OSiH3)2)(CH3)2", "note": "Its path has no saddle, so no barrier was found beyond the reaction's own enthalpy."}, {"member": "Al(CH3CH(CH3)O)(CH3)2 + Si(O)(OSiH3)2 → Al(OSi(CH3)(OSiH3)2)(CH3CH(CH3)O)(CH3)", "note": "Its path has no saddle, so no barrier was found beyond the reaction's own enthalpy."}, {"member": "C6H5NH2 + Si(O)(OSiH3)2 → Si(OH)(OSiH3)2(NHC6H5)", "note": "Its own record has doubts.", "ωB97M-V": -89.9, "PW6B95-D3(BJ)": -86.8, "PBE0-D3(BJ)": -98.1, "r²SCAN-D4": -92.9}, {"member": "CH3C(O)OH + Si(O)(OSiH3)2 → Si(OH)(OSiH3)2(OC(O)(CH3))", "note": "Its path has no saddle, so no barrier was found beyond the reaction's own enthalpy."}, {"member": "CH3CH2OH + Si(O)(OSiH3)2 → Si(OH)(OSiH3)2(OCH2CH3)", "note": "Its path has no saddle, so no barrier was found beyond the reaction's own enthalpy."}, {"member": "CH3CH2SH + Si(O)(OSiH3)2 → Si(OH)(OSiH3)2(SCH2CH3)", "note": "Its path has no saddle, so no barrier was found beyond the reaction's own enthalpy."}, {"member": "H2O + Si(O)(OSiH3)2 → Si(OH)2(OSiH3)2", "note": "Its path has no saddle, so no barrier was found beyond the reaction's own enthalpy."}, {"member": "HCl + Si(O)(OSiH3)2 → SiCl(OH)(OSiH3)2", "note": "Its path has no saddle, so no barrier was found beyond the reaction's own enthalpy."}, {"member": "HF + Si(O)(OSiH3)2 → SiF(OH)(OSiH3)2", "note": "Its path has no saddle, so no barrier was found beyond the reaction's own enthalpy."}, {"member": "HN(CH3)2 + Si(O)(OSiH3)2 → Si(OH)(OSiH3)2(N(CH3)2)", "note": "Its path has no saddle, so no barrier was found beyond the reaction's own enthalpy."}, {"member": "Hf(CH3)2Cp2 + Si(O)(OSiH3)2 → Hf(OSi(CH3)(OSiH3)2)(CH3)Cp2 (Cp is cyclopentadienyl, C5H5)", "note": "Its path has no saddle, so no barrier was found beyond the reaction's own enthalpy."}, {"member": "Hf(CH3)2Cp2 + Si(O)(OSiH3)2 → Hf(OSi(OSiH3)2(cyclo[CHCHCHCHCH]))(CH3)2Cp (Cp is cyclopentadienyl, C5H5)", "note": "Its own record has doubts.", "ωB97M-V": -18.8, "PW6B95-D3(BJ)": -25.8, "PBE0-D3(BJ)": -11.7, "r²SCAN-D4": -13.3}, {"member": "Hf(CH3O)(MeCp)2(CH3) + Si(O)(OSiH3)2 → Hf(OSi(CH3)(OSiH3)2)(CH3O)(MeCp)2 (MeCp is methylcyclopentadienyl, C6H7)", "note": "Its path has no saddle, so no barrier was found beyond the reaction's own enthalpy."}, {"member": "Hf(CH3O)(MeCp)2(CH3) + Si(O)(OSiH3)2 → Hf(OSi(OCH3)(OSiH3)2)(MeCp)2(CH3) (MeCp is methylcyclopentadienyl, C6H7)", "note": "Its path has no saddle, so no barrier was found beyond the reaction's own enthalpy."}, {"member": "Hf(CH3O)(MeCp)2(CH3) + Si(O)(OSiH3)2 → Hf(OSi(OSiH3)2(cyclo[C(CH3)CHCHCHCH]))(CH3O)(MeCp)(CH3) (MeCp is methylcyclopentadienyl, C6H7)", "ωB97M-V": 6.0, "PW6B95-D3(BJ)": 5.9, "PBE0-D3(BJ)": 12.2, "r²SCAN-D4": 5.0}, {"member": "Hf(CH3O)3Cp + Si(O)(OSiH3)2 → Hf(OSi(OCH3)(OSiH3)2)(CH3O)2Cp (Cp is cyclopentadienyl, C5H5)", "note": "Its path has no saddle, so no barrier was found beyond the reaction's own enthalpy."}, {"member": "Hf(CH3O)3Cp + Si(O)(OSiH3)2 → Hf(OSi(OSiH3)2(cyclo[CHCHCHCHCH]))(CH3O)3 (Cp is cyclopentadienyl, C5H5)", "note": "Its path has no saddle, so no barrier was found beyond the reaction's own enthalpy."}, {"member": "Hf(MeCp)2(CH3)2 + Si(O)(OSiH3)2 → Hf(OSi(CH3)(OSiH3)2)(MeCp)2(CH3) (MeCp is methylcyclopentadienyl, C6H7)", "note": "Its path has no saddle, so no barrier was found beyond the reaction's own enthalpy."}, {"member": "Hf(MeCp)2(CH3)2 + Si(O)(OSiH3)2 → Hf(OSi(OSiH3)2(cyclo[C(CH3)CHCHCHCH]))(MeCp)(CH3)2 (MeCp is methylcyclopentadienyl, C6H7)", "note": "Its own record has doubts.", "ωB97M-V": 11.5, "PW6B95-D3(BJ)": -2.1, "PBE0-D3(BJ)": 16.0, "r²SCAN-D4": 14.3}, {"member": "HfCl4 + Si(O)(OSiH3)2 → Hf(OSiCl(OSiH3)2)Cl3", "note": "Its path has no saddle, so no barrier was found beyond the reaction's own enthalpy."}, {"member": "HfCp2Cl2 + Si(O)(OSiH3)2 → Hf(OSi(OSiH3)2(cyclo[CHCHCHCHCH]))CpCl2 (Cp is cyclopentadienyl, C5H5)", "ωB97M-V": 48.6, "PW6B95-D3(BJ)": 48.9, "PBE0-D3(BJ)": 33.0, "r²SCAN-D4": 29.3}, {"member": "HfCp2Cl2 + Si(O)(OSiH3)2 → Hf(OSiCl(OSiH3)2)Cp2Cl (Cp is cyclopentadienyl, C5H5)", "note": "Its path has no saddle, so no barrier was found beyond the reaction's own enthalpy."}, {"member": "HfCpCl3 + Si(O)(OSiH3)2 → Hf(OSi(OSiH3)2(cyclo[CHCHCHCHCH]))Cl3 (Cp is cyclopentadienyl, C5H5)", "note": "Its path has no saddle, so no barrier was found beyond the reaction's own enthalpy."}, {"member": "HfCpCl3 + Si(O)(OSiH3)2 → Hf(OSiCl(OSiH3)2)CpCl2 (Cp is cyclopentadienyl, C5H5)", "note": "Its path has no saddle, so no barrier was found beyond the reaction's own enthalpy."}, {"member": "HfI4 + Si(O)(OSiH3)2 → Hf(OSiI(OSiH3)2)I3", "note": "Its path has no saddle, so no barrier was found beyond the reaction's own enthalpy."}, {"member": "MoCl5 + Si(O)(OSiH3)2 → Mo(OSiCl(OSiH3)2)Cl4", "note": "Its path has no saddle, so no barrier was found beyond the reaction's own enthalpy."}, {"member": "MoH2Cp2 + Si(O)(OSiH3)2 → MoH(OSiH(OSiH3)2)Cp2 (Cp is cyclopentadienyl, C5H5)", "note": "Its own record has doubts.", "ωB97M-V": -31.0, "PW6B95-D3(BJ)": -42.7, "PBE0-D3(BJ)": -36.4, "r²SCAN-D4": -37.3}, {"member": "MoO2Br2 + Si(O)(OSiH3)2 → MoO2(OSiBr(OSiH3)2)Br", "note": "Its path has no saddle, so no barrier was found beyond the reaction's own enthalpy."}, {"member": "MoOCl4 + Si(O)(OSiH3)2 → MoO(OSiCl(OSiH3)2)Cl3", "note": "Its path has no saddle, so no barrier was found beyond the reaction's own enthalpy."}, {"member": "MoOF4 + Si(O)(OSiH3)2 → MoO(OSiF(OSiH3)2)F3", "note": "Its path has no saddle, so no barrier was found beyond the reaction's own enthalpy."}, {"member": "NH3 + Si(O)(OSiH3)2 → Si(OH)(NH2)(OSiH3)2", "note": "Its path has no saddle, so no barrier was found beyond the reaction's own enthalpy."}, {"member": "Ru(C2H5)Cp(CO)2 + Si(O)(OSiH3)2 → Ru(OSi(OSiH3)2(CH2CH3))Cp(CO)2 (Cp is cyclopentadienyl, C5H5)", "note": "Its own record has doubts.", "ωB97M-V": -10.8, "PW6B95-D3(BJ)": -7.8, "PBE0-D3(BJ)": -4.7, "r²SCAN-D4": 2.7}, {"member": "Si(CH3)2(N(CH3)2)2 + Si(O)(OSiH3)2 → Si(CH3)2(N(CH3)2)(OSi(OSiH3)2(N(CH3)2))", "note": "Its path has no saddle, so no barrier was found beyond the reaction's own enthalpy."}, {"member": "Si(CH3)3(N(CH3)2) + Si(O)(OSiH3)2 → Si(CH3)3(OSi(OSiH3)2(N(CH3)2))", "note": "Its path has no saddle, so no barrier was found beyond the reaction's own enthalpy."}, {"member": "Si(CH3)3(NHSi(CH3)3) + Si(O)(OSiH3)2 → Si(CH3)3(NHSi(OSiH3)2(OSi(CH3)3))", "note": "Its path has no saddle, so no barrier was found beyond the reaction's own enthalpy."}, {"member": "Si(CH3)3(OCH3) + Si(O)(OSiH3)2 → Si(CH3)3(OSi(OCH3)(OSiH3)2)", "note": "Its path has no saddle, so no barrier was found beyond the reaction's own enthalpy."}, {"member": "Si(OCH3)3(CH2CH2CH3) + Si(O)(OSiH3)2 → Si(OCH3)(OSiH3)2(OSi(OCH3)2(CH2CH2CH3))", "note": "Its path has no saddle, so no barrier was found beyond the reaction's own enthalpy."}, {"member": "SiCl(CH3)3 + Si(O)(OSiH3)2 → Si(CH3)3(OSiCl(OSiH3)2)", "note": "Its path has no saddle, so no barrier was found beyond the reaction's own enthalpy."}, {"member": "SiCl3(CH2CH2CH3) + Si(O)(OSiH3)2 → SiCl(OSiH3)2(OSiCl2(CH2CH2CH3))", "note": "Its path has no saddle, so no barrier was found beyond the reaction's own enthalpy."}, {"member": "WCl5 + Si(O)(OSiH3)2 → W(OSiCl(OSiH3)2)Cl4", "note": "Its path has no saddle, so no barrier was found beyond the reaction's own enthalpy. Its own record has doubts."}, {"member": "WF6 + Si(O)(OSiH3)2 → W(OSiF(OSiH3)2)F5", "note": "Its path has no saddle, so no barrier was found beyond the reaction's own enthalpy."}], "agreement": {"margin": 4.0, "all methods": {"on_each_member's_sign": {"agree": 5, "disagree": 0, "too_close_to_tell": 2}, "on_each_pair's_order": {"agree": 19, "disagree": 1, "too_close_to_tell": 1}}, "PW6B95-D3(BJ) against ωB97M-V": {"on_each_member's_sign": {"agree": 6, "disagree": 0, "too_close_to_tell": 1}, "on_each_pair's_order": {"agree": 20, "disagree": 1}, "mean_difference": -3.71, "mean_absolute_difference_as_percent_of_the_mean_size": 17.9, "mean_absolute_difference_in_changes_between_members_as_percent_of_their_mean_size": 16.5}, "PBE0-D3(BJ) against ωB97M-V": {"on_each_member's_sign": {"agree": 7, "disagree": 0}, "on_each_pair's_order": {"agree": 20, "disagree": 0, "too_close_to_tell": 1}, "mean_difference": -0.757, "mean_absolute_difference_as_percent_of_the_mean_size": 24.5, "mean_absolute_difference_in_changes_between_members_as_percent_of_their_mean_size": 20.6}, "r²SCAN-D4 against ωB97M-V": {"on_each_member's_sign": {"agree": 6, "disagree": 0, "too_close_to_tell": 1}, "on_each_pair's_order": {"agree": 20, "disagree": 0, "too_close_to_tell": 1}, "mean_difference": -1.11, "mean_absolute_difference_as_percent_of_the_mean_size": 23.7, "mean_absolute_difference_in_changes_between_members_as_percent_of_their_mean_size": 24.3}}}]}